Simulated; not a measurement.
{"material": "amorphous Si₈₂Ta₁₈ oxynitride with 36% N", "family": "silicate, aluminate and oxynitride glasses", "design": {"Al": 0, "Mg": 0, "Sr": 0, "La": 0, "Y": 0, "Sc": 0, "Ta": 18, "Ti": 0, "nitrogen": 36}, "nominal_atomic_percent": {"Si": 29.59, "Ta": 6.5, "O": 40.91, "N": 23.01}, "method": "One small cell of this glass, which a learned potential quenched from the melt. r²SCAN in the DFT code relaxed the atoms without spin, in a cell whose volume the potential had set, and HSE06 was run on the result. A gap lies between a cell's highest filled and lowest empty levels at Γ, so tail and defect states count. The formation energy is from the elements' crystals and O₂ and N₂ molecules, with no correction. The quench is many orders of magnitude faster than any real melt's, and the glass has no hydrogen or pores, so a deposited film may be denser or lighter. This composition may crystallise, unmix or lose nitrogen when it is really melted.", "check_against_measurements": "None of these values has been checked against measurements.", "atoms_in_the_cell": {"N": 19, "O": 34, "Si": 25, "Ta": 5}, "shows_crystalline_order": false, "formation_energy_ev_per_atom": -2.118, "r2scan_gap_ev": 1.794, "hse06_gap_ev": 2.687, "relaxation": {"converged": true, "steps": 8, "energy_change_ev": -0.311, "largest_force_left_ev_per_angstrom": 0.028}, "structure_from_the_learned_potential": {"cubic_cell_side_angstrom": 10.403, "positions_angstrom": {"N": [[10.288, 0.231, 8.746], [5.757, 6.885, 5.479], [1.504, 8.973, 9.492], [5.011, 0.779, 9.085], [5.913, 9.475, 7.102], [3.819, 3.558, 9.49], [3.316, 9.525, 4.231], [5.557, 2.847, 1.362], [9.982, 2.716, 7.635], [5.594, 7.21, 2.624], [1.837, 9.613, 6.674], [7.596, 7.321, 7.672], [2.634, 6.148, 9.492], [4.731, 0.094, 2.41], [2.003, 1.19, 0.143], [6.928, 1.233, 3.907], [8.55, 1.294, 5.789], [8.64, 3.655, 5.022], [5.931, 4.47, 3.577]], "O": [[7.625, 1.127, 8.347], [5.949, 7.044, 10.065], [7.642, 8.981, 5.156], [9.431, 5.996, 6.116], [9.097, 2.219, 10.136], [3.056, 7.221, 5.719], [9.848, 5.946, 8.694], [7.71, 10.212, 1.55], [10.372, 10.171, 1.144], [9.303, 10.353, 3.593], [0.285, 2.679, 1.748], [4.304, 5.583, 7.548], [3.968, 4.76, 5.198], [8.052, 3.039, 2.006], [2.34, 7.497, 2.315], [8.468, 7.278, 10.321], [6.024, 3.003, 5.77], [9.396, 8.138, 2.447], [2.173, 1.174, 2.873], [9.462, 4.722, 0.577], [0.482, 6.778, 0.823], [10.314, 5.535, 3.699], [0.998, 8.11, 4.477], [6.961, 5.307, 1.285], [3.901, 8.479, 0.717], [4.418, 5.351, 1.052], [0.857, 2.776, 5.567], [2.39, 1.821, 7.572], [4.118, 2.165, 4.24], [2.834, 3.354, 1.585], [1.958, 4.316, 7.61], [7.041, 9.338, 9.53], [7.883, 6.158, 3.975], [10.124, 8.182, 7.445]], "Si": [[5.715, 6.337, 1.082], [2.305, 8.684, 5.413], [6.387, 10.382, 8.417], [7.394, 2.435, 5.096], [0.774, 9.343, 7.886], [9.664, 2.577, 5.934], [9.024, 5.289, 4.727], [1.799, 2.101, 1.602], [6.687, 8.221, 6.375], [3.184, 4.911, 8.537], [4.178, 3.766, 0.76], [6.658, 3.95, 2.098], [6.261, 6.216, 3.956], [9.364, 3.178, 0.978], [0.804, 10.397, 10.168], [4.914, 3.552, 4.67], [9.181, 1.531, 8.641], [9.65, 6.162, 10.286], [4.258, 6.177, 6.04], [7.227, 7.763, 9.327], [9.242, 6.852, 7.46], [9.167, 9.722, 2.114], [1.254, 2.932, 7.179], [8.108, 0.081, 4.69], [3.564, 0.732, 3.597]], "Ta": [[0.495, 7.162, 2.977], [6.356, 1.074, 2.065], [3.415, 1.642, 9.14], [2.286, 7.545, 0.146], [4.108, 8.555, 2.594]]}}, "structure_relaxed_by_dft": {"cubic_cell_side_angstrom": 10.403, "positions_angstrom": {"N": [[10.278, 0.204, 8.77], [5.743, 6.889, 5.487], [1.491, 8.926, 9.478], [5.023, 0.8, 9.162], [5.896, 9.532, 7.076], [3.826, 3.555, 9.476], [3.307, 9.526, 4.224], [5.638, 2.827, 1.357], [9.994, 2.659, 7.644], [5.567, 7.162, 2.634], [1.832, 9.615, 6.688], [7.573, 7.344, 7.68], [2.629, 6.163, 9.495], [4.71, 0.078, 2.411], [2.01, 1.18, 0.121], [6.933, 1.236, 3.859], [8.507, 1.306, 5.773], [8.61, 3.675, 5.06], [5.944, 4.454, 3.571]], "O": [[7.631, 1.118, 8.34], [5.937, 7.032, 10.068], [7.633, 8.97, 5.144], [9.435, 6.019, 6.115], [9.113, 2.156, 10.194], [3.06, 7.236, 5.699], [9.893, 6.007, 8.676], [7.728, 10.235, 1.584], [10.401, 10.144, 1.169], [9.318, 10.379, 3.619], [0.354, 2.734, 1.746], [4.277, 5.604, 7.544], [3.964, 4.764, 5.18], [8.151, 3.121, 2.06], [2.346, 7.446, 2.361], [8.458, 7.267, 10.314], [5.99, 2.98, 5.756], [9.37, 8.151, 2.472], [2.147, 1.142, 2.863], [9.484, 4.698, 0.468], [0.466, 6.767, 0.847], [10.305, 5.54, 3.709], [0.998, 8.111, 4.472], [7.004, 5.31, 1.293], [3.881, 8.495, 0.755], [4.461, 5.309, 1.046], [0.818, 2.85, 5.566], [2.453, 1.862, 7.48], [4.105, 2.171, 4.195], [2.933, 3.283, 1.601], [1.923, 4.34, 7.628], [7.008, 9.34, 9.536], [7.876, 6.164, 3.975], [10.059, 8.244, 7.386]], "Si": [[5.74, 6.314, 1.082], [2.314, 8.711, 5.432], [6.361, 10.398, 8.417], [7.368, 2.442, 5.076], [0.75, 9.331, 7.877], [9.637, 2.582, 5.958], [9.015, 5.302, 4.745], [1.834, 2.084, 1.581], [6.659, 8.262, 6.388], [3.172, 4.91, 8.532], [4.236, 3.729, 0.743], [6.723, 3.945, 2.108], [6.253, 6.205, 3.98], [9.407, 3.183, 0.982], [0.817, 10.374, 10.168], [4.896, 3.544, 4.657], [9.171, 1.508, 8.673], [9.652, 6.173, 10.262], [4.24, 6.179, 6.029], [7.216, 7.767, 9.334], [9.223, 6.887, 7.461], [9.185, 9.743, 2.143], [1.261, 2.937, 7.166], [8.093, 0.067, 4.694], [3.536, 0.725, 3.6]], "Ta": [[0.479, 7.173, 2.992], [6.303, 1.026, 2.043], [3.416, 1.637, 9.087], [2.249, 7.53, 0.153], [4.093, 8.509, 2.6]]}}, "run_times": ["a learned potential's quench at 7 K/ps in LAMMPS, 4 melts to a run, 4 runs (399 to 402 atoms): 4,605 to 4,665 s each on 4 vCPUs (AMD EPYC).", "a learned potential's quench of 6 small cells in LAMMPS (83 atoms): 252 s on 4 vCPUs (AMD EPYC).", "r²SCAN relaxation, 6 runs (75 to 83 atoms): 20 to 78 s each on 16 vCPUs (AMD EPYC, Intel Xeon).", "r²SCAN single point, 6 runs (75 to 83 atoms): 5 to 12 s each on 16 vCPUs (AMD EPYC, Intel Xeon).", "HSE06 single point, 6 runs (75 to 83 atoms): 13 to 39 s each on 16 vCPUs (AMD EPYC, Intel Xeon)."]}